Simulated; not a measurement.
{"formula": "Fr2LaF6", "space_group": "P-62m", "property": "relaxed structure and formation energy", "method": {"name": "r²SCAN", "program": "our DFT code", "known_error": "On oxides and halides in our tests, it missed measured formation enthalpies by 0.07 eV per atom and volumes by 1% on average."}, "notes": ["A learned potential took the relaxation's first steps, and DFT finished it. No distortion of lower symmetry was looked for, except any that an order of spins or orbitals brings, so the crystal may be unstable against one.", "The values with spin–orbit coupling rest on a further run, with no atom moved and the spins started along c. All the others leave it out. In our tests on six compounds, our DFT code and VASP differed by 0.01 eV per atom on average in the coupling's effect on the formation energy.", "The hull is built from a list of measured and predicted phases of these elements, in the same method. Most of those were relaxed by a learned potential and then loosely by DFT, which in a few left the potential's cell as it was.", "The states at the Fermi level are averaged over about 0.1 eV.", "A label such as F1 counts that element's sites, in the structure's order.", "Our list of phases has no other structure of this formula, so none was compared.", "Nearly all the compounds of Fr from which the hull is built are copies of like elements' compounds, so a missing competing phase is likelier than usual.", "Francium has no stable isotope, so this crystal is radioactive.", "Without a U, r²SCAN can turn an insulating oxide or halide with moments into a metal.", "r²SCAN can give a metal moments that are too large, or that the real one lacks, and can choose the wrong order."], "caution": "Some of these results are doubtful; see the notes after them.", "values": {"formation_energy_eV_per_atom": -3.231, "energy_above_hull_meV_per_atom": 61, "band_gap_eV": 0.0, "states_at_fermi_level_per_eV_per_atom": 1.22, "unenhanced_sommerfeld_coefficient_mJ_per_K2_per_mol_of_atoms": 2.88, "density_g_per_cm3": 6.24, "volume_Å3_per_atom": 20.66, "magnetic_order": "ferromagnetic", "kind_of_order_is_decided_in_this_method": false, "net_moment_μB_per_formula_unit": 1.0, "formation_energy_with_spin_orbit_eV_per_atom": -3.246, "band_gap_with_spin_orbit_eV": 0.0, "states_at_fermi_level_with_spin_orbit_per_eV_per_atom": 1.03, "dimensions_of_bonding": 3, "is_polar": false, "nearest_neighbours_Å": {"La–F": 2.41, "Fr–F": 3.01}, "neighbours": {"Fr": "9 F (3 at 3.01 and 6 at 3.17 Å)", "La": "9 F (3 at 2.41 and 6 at 2.51 Å)", "F1": "2 La at 2.51 Å (103° apart) and 2 Fr at 3.01 Å", "F2": "1 La at 2.41 Å and 4 Fr at 3.17 Å"}, "shortest_distances_of_other_pairs_Å": {"Fr–Fr": 3.94, "La–La": 3.94}, "lowest_mixture_of_other_formulas": [{"formula": "FrLaF4", "space_group": "Pnma", "share_of_atoms": 0.667, "formation_energy_eV_per_atom": -3.943, "structure_is_by_analogy": true}, {"formula": "FrF2", "space_group": "I4/mmm", "share_of_atoms": 0.333, "formation_energy_eV_per_atom": -1.992, "structure_is_by_analogy": true}], "energy_above_that_mixture_meV_per_atom": 61}, "structure": {"cell": {"a": 7.378, "c": 3.944}, "sites": [["Fr", "2c", "1/3", "2/3", 0], ["La", "1b", 0, 0, 0.5], ["F", "3f", 0.2115, 0, 0], ["F", "3g", 0.674, 0, 0.5]], "relaxed_in": "r²SCAN", "before_relaxation": {"source": "a guess, made by putting other elements into another crystal's structure, with its cell estimated from like compounds, by learned potentials and a fit to DFT's volumes", "space_group": "P-62m", "cell": {"a": 7.352, "c": 3.934}, "sites": [["Fr", "2c", "1/3", "2/3", 0], ["La", "1b", 0, 0, 0.5], ["F", "3f", 0.2174, 0, 0], ["F", "3g", 0.671, 0, 0.5]]}}, "notes_on_the_results": {"notes": ["Through its 9 F, La shares faces with 2 La. That count leaves out Fr.", "The formation energy is relative to bcc Fr (a calculated form, as the solid has never been made), double hcp La and F₂ molecules.", "The relaxed crystal is itself among the listed phases, one built by analogy with a form of Cs₂PrF₆.", "The magnetic order is undecided, since the lowest states are too close to rank with confidence.", "Spin–orbit coupling's change in the states at the Fermi level is so large that it may come from a sharp peak in the density of states, and is then unreliable."]}, "run_times": {"relaxation_and_ground_state": ["The learned potential PET-MAD, first guess at the structure, which DFT may not use (9 atoms): 23 s on 4 vCPUs (AMD EPYC).", "Our DFT code, r²SCAN single point, 15 runs (9 atoms): from 11 s (225 k-points, light settings) to 3.3 min (624 k-points, spin-polarised) on 4 vCPUs (Intel Xeon), summing to 21 min.", "Our DFT code, r²SCAN single point, 5 runs (spin-polarised): from 30 s (18 atoms, 5×5×5 k-mesh, light settings) to 5.1 min (9 atoms, 225 k-points, light settings) on 16 vCPUs (Intel Xeon), summing to 12 min.", "Our DFT code, r²SCAN relaxation, 3 runs (spin-polarised): from 69 s (9 atoms, 250 k-points, 2 steps) to 11 min (18 atoms, 312 k-points, 7 steps) on 16 vCPUs (Intel Xeon), summing to 14 min.", "Our DFT code, r²SCAN single point with band energies, 2 runs (9 atoms, 624 k-points, spin-polarised): 36 s (bands at 25 k-points) and 65 s (bands at 128 k-points) on 16 vCPUs (Intel Xeon).", "Our DFT code, r²SCAN single point with density of states (9 atoms, 128 k-points, 1,024-point k-mesh for the density of states, spin-polarised): 27 s on 16 vCPUs (Intel Xeon).", "Our DFT code, r²SCAN+SOC single point with density of states (9 atoms, 128 k-points, 1,024-point k-mesh for the density of states): 1.8 min on 16 vCPUs (Intel Xeon).", "Together these used 9.5 vCPU-hours."]}}